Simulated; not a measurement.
{"formula": "Sr3In2As4", "space_group": "C2/c", "property": "effective masses", "method": {"name": "r²SCAN+rVV10 without spin–orbit coupling or phonons, as the bare bands' conductivity masses, averaged over each edge's carriers at 300 K", "program": "The DFT code and BoltzTraP2 26.3.1", "known_error": "In our tests against HSE06 with spin–orbit coupling, r²SCAN's mean masses were 8% off for the electrons of 12 semiconductors and 13% off for the holes of nine, which were mostly too light."}, "notes": ["A carrier's mass is the harmonic mean over directions.", "The distance to the next band is the least at one k-point, among the states within 0.1 eV of the edge.", "Spin–orbit coupling on its heavy atoms can change the masses markedly."], "caution": "The crystal's structure or ground state is in some doubt; see the notes after the results.", "structure": {"cell": {"a": 13.756, "b": 10.799, "c": 7.013, "beta": 91.74}, "sites": [["Sr", "4e", 0, 0.0987, 0.25], ["Sr", "8f", 0.1221, 0.3731, 0.968], ["In", "8f", 0.2028, 0.1239, 0.592], ["As", "8f", 0.1085, 0.3317, 0.4732], ["As", "8f", 0.1524, 0.0926, 0.9464]], "relaxed_in": "r²SCAN+rVV10", "starting_structure": "a guess, made by putting other elements into another crystal's structure, and relaxing or resizing it with learned potentials"}, "values": {"electron_mass_mₑ": 0.2, "electron_masses_by_direction_mₑ": {"along b": 0.14, "at 10° from the normal to the ab plane": 0.17, "at 10° from a": 0.5}, "electron_density_of_states_mass_mₑ": 0.19, "effective_density_of_conduction_states_at_300_K_per_cm3": 2.2e+18, "conduction_bottom_at": "Γ", "distance_to_the_next_conduction_band_eV": 0.3, "hole_mass_mₑ": 0.32, "hole_masses_by_direction_mₑ": {"at 20° from the normal to the ab plane": 0.16, "at 6° from [10−1]": 0.6, "along b": 0.67}, "hole_density_of_states_mass_mₑ": 0.36, "effective_density_of_valence_states_at_300_K_per_cm3": 5.5e+18, "valence_top_at": "Γ", "distance_to_the_next_valence_band_eV": 0.39}, "ground_state": {"method": "r²SCAN+rVV10", "program": "dft", "energy_above_hull_meV_per_atom": 22, "magnetic_order": "none"}, "notes_on_the_results": {"notes": ["The remaining notes are on the crystal's structure and ground state.", "The crystal lies 22 meV per atom above another structure of this formula, one built by analogy with a form of Sr₃In₂P₄, in space group Pnnm.", "At its size, the gap in r²SCAN+rVV10 is typically 20 to 40% too narrow, by our tests, and can be under half the real one."]}, "run_times": {"this_property": ["r²SCAN+rVV10 single point with band energies, 6 runs (18 atoms, 24 k-points): from 12 s (bands at 33 k-points) to 43 s (bands at 182 k-points) on 16 vCPUs (AMD EPYC), summing to 3.3 min.", "BoltzTraP2, band interpolation and Boltzmann transport (18 atoms, 6 bands, 694 irreducible k-points): 17 s on 4 vCPUs (AMD EPYC).", "Together these used 53 vCPU-minutes."]}}